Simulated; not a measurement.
{"series": "Defects on a site of O in bixbyite Sc2O3, at the charge 0", "what_changes": "the guest", "about": "These values are gathered from the members' own records, and the series may have further members that aren't given here. A pair of members is compared in the methods that have both. The methods disagree on it if two put it in opposite orders, each by more than any stated margin, and it's otherwise too close to tell if one is within that margin. Signs are counted likewise. A percentage is null where the mean size is within the margin. Agreement between methods doesn't show that they're right.", "quantities": [{"quantity": "the relaxation volume, in Å³", "methods_and_checks": ["Plane-wave PAW DFT, from supercells' stresses, with each method on its own lattice. Against measurements, and as a share of their mean size, HSE06 missed the volumes of 12 dopants in Si, Ge, GaAs and diamond by 20% on average, the pressure shifts of 16 levels in Si, Ge, GaAs and InP by 19%, and the traceless dipoles of 6 defects in Si and diamond by 26%, with every clear sign right. Most of those levels' shifts are largely the band's own. No other host was checked, and so no oxide or nitride."], "members": [{"member": "F on a site of O", "HSE06": 3.8, "DD-r²SCAN": 3.6, "r²SCAN": 3.6}, {"member": "N on a site of O", "HSE06": 2.4, "DD-r²SCAN": 2.4, "r²SCAN": 2.3}, {"member": "a vacancy of O", "HSE06": 0.1, "DD-r²SCAN": 0.1, "r²SCAN": 0.2}], "agreement": {"margin": 0.7, "all methods": {"on_each_member's_sign": {"agree": 2, "disagree": 0, "too_close_to_tell": 1}, "on_each_pair's_order": {"agree": 3, "disagree": 0}}, "DD-r²SCAN against HSE06": {"on_each_member's_sign": {"agree": 2, "disagree": 0, "too_close_to_tell": 1}, "on_each_pair's_order": {"agree": 3, "disagree": 0}, "mean_difference": -0.0667, "mean_absolute_difference_as_percent_of_the_mean_size": 3.2, "mean_absolute_difference_in_changes_between_members_as_percent_of_their_mean_size": 5.4}, "r²SCAN against HSE06": {"on_each_member's_sign": {"agree": 2, "disagree": 0, "too_close_to_tell": 1}, "on_each_pair's_order": {"agree": 3, "disagree": 0}, "mean_difference": -0.0667, "mean_absolute_difference_as_percent_of_the_mean_size": 6.3, "mean_absolute_difference_in_changes_between_members_as_percent_of_their_mean_size": 8.1}}}]}